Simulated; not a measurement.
{"material": "Cmcm SrSn(010) on P4mm BaTiO₃(110)", "family": "metals on semiconductors and insulators", "design": {"substrate": "BaTiO3", "film": "SrSn", "fit": 1}, "method": "One abrupt interface between two stoichiometric slabs in vacuum, at 0 K, with the film strained to the substrate. Indices are on the axes of each space group's standard setting. Each crystal was relaxed beforehand in r²SCAN+rVV10 in VASP. The learned potential PET-MAD ranked its faces and endings, and with D3 chose the arrangement, and but for magnetic metals and some other magnets set the film's thinning and inner displacements and each slab's far face, which DFT holds as they are. r²SCAN+rVV10 in our DFT code (PAW, 480 eV, dipole correction) relaxed up to 6 Å on each side of the interface, and the same atoms of each slab alone, for up to three pairs of endings. The values are those of the pair with the highest work of separation less the cost of its two cuts, which is the potential's less what the bare slabs gain in DFT. Band edges are those of the unstrained bulk crystals in HSE06, plus any spin–orbit shift from r²SCAN in VASP, lined up by the atoms' potentials in each slab's middle, and followed to the interface along any field there.", "check_against_measurements": {"summary": "The barriers were compared with published measurements on 249 pairs, whatever face was measured and with a pair's two barriers related by its measured gap, and were 0.45 eV off for electrons and 0.53 for holes (root mean square), with the largest misses on wide gaps. Their differences between two substrates under one metal beat predicting none, though for electrons only narrowly without the gaps of over 5 eV, but those between two metals on one substrate didn't: they were 0.44 eV off against 0.38, though 70% of those measured at 0.2 eV or more had the right sign. The works were compared with those of 62 pairs, mostly from liquid drops on ceramics or glass and then raised by 28% (the median by which the solid metals' calculated surface energies exceed their liquids' measured surface tensions), and were 0.76 J/m² too high on average, most of all on nitrides, SiC and diamond, and their differences were worse than predicting none (1.04 against 0.54 J/m²). The dipole is unchecked. Where two metals' barriers were calculated to differ by 0.65 eV or more, the measured difference was typically a third of that, so a ranking of metals is the calculation's, and may not hold in real contacts. The 25 electron barriers that were calculated at 0.6 eV or less, with 1.5 eV or more for holes, were 0.5 eV too low on average. About a fifth of the library was added after this comparison: most of its magnets, ordered alloys and semimetals, every crystal of over 24 atoms, and those with Pr, Nd or a noble gas. Eleven electron barriers with those metals, seven of them Cr's, were then 0.77 eV off, or 0.43 without Cr on BN, which was 2.2 eV too low. Three more were stopped unfinished.", "properties": {"electron barrier": {"bar": "missed, with an error in a change of substrate of 0.63 eV, against a bar of 0.40 and 1.31 for predicting no change", "least_change_taken_as_resolved": "0.65 eV"}, "hole barrier": {"bar": "missed, with an error in a change of substrate of 0.80 eV, against a bar of 0.40 and 1.71 for predicting no change", "least_change_taken_as_resolved": "0.8 eV"}}, "failed": {"a barrier's change between two metals on one substrate": "an error of 0.44 eV, against a bar of 0.40 and 0.38 for predicting no change", "work of separation": "an error in a change of 1.04 J/m², against a bar of 0.45 and 0.54 for predicting no change"}}, "known_limit": "Against measurements of liquid metals on crystals with a gap, this method's works of separation did worse than predicting no change. They are those of ideal, clean faces, and can be many times the measured ones, above all on diamond, SiC and nitrides.", "warnings": ["Nothing tests how far the two crystals would react in time, or whether this interface could be grown. Other faces, endings or oxygen contents can give very different values."], "caution": "Some of these results are doubtful; see the notes after them.", "substrate": {"formula": "BaTiO3", "space_group": "P4mm", "lattice_lengths_A": [3.976, 3.976, 4.038], "face": "(110)", "cells_in_the_ending": 1, "outer_planes_before_relaxing": "O, BaTiO at 1.4 Å, O₂ at 2.8 Å (the cut goes through a plane of O₂, and leaves it partly filled, with O)", "on_the_relaxed_bare_face": "each element's outermost atom lies at a depth of 0.0 Å for O, 1.0 Å for Ba and 1.2 Å for Ti", "hse06_gap_eV": 3.28, "r2scan_rvv10_gap_without_spin_orbit_coupling_eV": 2.21, "spin_orbit_coupling_included": true, "bare_ionisation_energy_eV": 6.91, "bare_electron_affinity_eV": 3.62}, "film": {"formula": "SrSn", "space_group": "Cmcm", "lattice_lengths_A": [5.071, 12.067, 4.5], "face": "(010)", "cells_in_the_ending": 1, "outer_planes_before_relaxing": "Sr, Sn at 0.7 Å, Sn at 2.6 Å", "on_the_relaxed_bare_face": "each element's outermost atom lies at a depth of 0.0 Å for Sr and 0.5 Å for Sn", "note": "The lattice lengths are the unstrained crystal's, and the bare levels the strained film's.", "bare_work_function_eV": 2.08}, "fit": "4 cells of SrSn(010) on 4 of BaTiO₃(110), with [101] along [1-11], in 90.8 Å² and 172 atoms; the film is strained by +3.8% and −4.1% in the plane and +0.4% along its normal", "values": {"electron_barrier_eV": 0.02, "hole_barrier_eV": 3.26, "work_of_separation_J_per_m2": 1.03, "shortest_distance_across_A": 2.31, "interface_dipole_eV": -1.57}, "standard_errors": {"electron_barrier_eV": 0.2, "hole_barrier_eV": 0.2, "interface_dipole_eV": 0.2}, "definitions": {"electron_barrier_eV": "The substrate's conduction edge less the Fermi level.", "hole_barrier_eV": "The Fermi level less the substrate's valence edge.", "work_of_separation_J_per_m2": "The energy to part the interface into two relaxed slabs, with the film still strained.", "shortest_distance_across_A": "The shortest distance between an atom of the substrate and one of the film.", "interface_dipole_eV": "How far joining raises the film's levels against the substrate's, from where a common vacuum level puts them.", "standard_errors": "Rough allowances for tied endings, a field in a slab, charge in r²SCAN's bands or a semimetal's gap on the k-mesh. They aren't statistical, and leave out the method's own error."}, "search": ["the learned potential PET-MAD, with D3's dispersion, relaxed 32 placings, and has a work of separation of 1.01 J/m² for this one", "BaTiO₃ ends, before relaxing and in one cell of its face, in O, BaTiO at 1.4 Å, O₂ at 2.8 Å (the cut goes through a plane of O₂, and leaves it partly filled, with O)", "SrSn ends, before relaxing and in one cell of its face, in Sr, Sn at 0.7 Å, Sn at 2.6 Å"], "other_endings": [], "bonding": "shortest distance across 2.31 Å (Sr–O, the film's atom first); contacts within 1.17 times their covalent radii and 0.7 Å of both atoms' shortest: Sr–O 8.8 per nm² at 2.31–2.84 Å", "structure": {"cell_A": [[4.038, 5.623, 0.0], [-12.114, 5.623, 0.0], [0.0, 0.0, 44.8]], "symbols": "O Ba Ti O O O Ba Ti O O O Ba Ti O O O Ba Ti O O O Ba Ti O O O Ba Ti O O O Ba Ti O O O Ba Ti O O O Ba Ti O O O Ba Ti O O O Ba Ti O O O Ba Ti O O O Ba Ti O O O Ba Ti O O O Ba Ti O O O Ba Ti O O O Ba Ti O O O Ba Ti O O O Ba Ti O O O Ba Ti O O O Ba Ti O O O Ba Ti O O O Ba Ti O O O Ba Ti O O O Ba Ti O O O Ba Ti O O O Ba Ti O O O Ba Ti O O Sr Sn Sn Sr Sr Sn Sn Sr Sr Sn Sn Sr Sr Sn Sn Sr Sr Sn Sn Sr Sr Sn Sn Sr Sr Sn Sn Sr Sr Sn Sn Sr", "substrate_atoms": 140, "positions_from_the_learned_potential_A": [[-6.1, 7.02, 7.1], [-8.08, 5.62, 8.12], [-6.02, 8.22, 8.36], [-4.11, 8.55, 8.28], [-6.12, 9.98, 9.6], [-6.09, 7.08, 9.77], [-8.06, 8.41, 11.12], [-5.97, 5.54, 11.07], [-4.13, 5.61, 11.07], [-6.1, 7.03, 12.5], [-6.1, 9.84, 12.5], [-8.06, 5.62, 13.91], [-5.99, 8.43, 13.91], [-4.12, 8.43, 13.91], [-6.1, 9.84, 15.31], [-6.1, 7.03, 15.31], [-8.06, 8.43, 16.72], [-5.99, 5.62, 16.72], [-4.12, 5.62, 16.72], [-6.1, 7.03, 18.12], [-6.1, 9.84, 18.12], [-8.06, 5.62, 19.53], [-5.99, 8.43, 19.53], [-4.12, 8.43, 19.53], [-6.1, 9.85, 21.03], [-6.1, 7.04, 20.96], [-8.09, 8.45, 22.33], [-5.98, 5.61, 22.33], [-4.1, 5.66, 22.4], [-6.09, 7.15, 23.68], [-6.17, 9.99, 23.94], [-8.04, 5.69, 25.32], [-5.96, 8.33, 25.02], [-4.09, 8.58, 25.09], [-6.05, 7.11, 26.36], [-2.06, 7.02, 7.1], [-4.04, 5.62, 8.12], [-1.98, 8.22, 8.36], [-4.11, 2.93, 8.28], [-6.12, 4.35, 9.6], [-2.05, 7.08, 9.77], [-4.02, 8.41, 11.12], [-1.93, 5.54, 11.07], [-0.09, 5.61, 11.07], [-2.06, 7.03, 12.5], [-6.1, 4.22, 12.5], [-4.03, 5.62, 13.91], [-5.99, 2.81, 13.91], [-4.12, 2.81, 13.91], [-6.1, 4.22, 15.31], [-2.06, 7.03, 15.31], [-4.03, 8.43, 16.72], [-1.95, 5.62, 16.72], [-0.08, 5.62, 16.72], [-2.06, 7.03, 18.12], [-6.1, 4.22, 18.12], [-4.03, 5.62, 19.53], [-5.99, 2.81, 19.53], [-4.12, 2.81, 19.53], [-6.08, 4.23, 21.02], [-2.05, 7.05, 20.97], [-4.02, 8.47, 22.29], [-1.96, 5.63, 22.3], [-0.07, 5.68, 22.4], [-2.02, 7.14, 23.71], [-6.11, 4.44, 23.9], [-3.95, 5.74, 25.26], [-1.98, 8.4, 25.02], [-4.1, 3.06, 25.14], [-1.96, 7.33, 26.44], [-10.14, 7.02, 7.1], [-8.08, 11.24, 8.12], [-10.05, 8.22, 8.36], [-8.15, 8.55, 8.28], [1.96, 4.35, 9.6], [-10.13, 7.08, 9.77], [0.02, 2.79, 11.12], [-10.01, 5.54, 11.07], [-8.17, 5.61, 11.07], [-10.14, 7.03, 12.5], [1.97, 4.22, 12.5], [-12.1, 5.62, 13.91], [-10.03, 8.43, 13.91], [-8.16, 8.43, 13.91], [1.97, 4.22, 15.31], [-10.14, 7.03, 15.31], [0.01, 2.81, 16.72], [-10.03, 5.62, 16.72], [-8.16, 5.62, 16.72], [-10.14, 7.03, 18.12], [1.97, 4.22, 18.12], [-12.1, 5.62, 19.53], [-10.03, 8.43, 19.53], [-8.16, 8.43, 19.53], [1.98, 4.24, 21.01], [-10.14, 7.04, 20.99], [0.0, 2.83, 22.34], [-10.04, 5.6, 22.34], [-8.18, 5.65, 22.43], [-10.2, 7.08, 23.78], [1.94, 4.33, 23.87], [3.94, 5.63, 25.2], [-10.08, 8.27, 25.12], [-8.23, 8.52, 25.2], [-10.34, 7.08, 26.54], [-2.06, 1.4, 7.1], [-0.0, 5.62, 8.12], [-1.98, 2.59, 8.36], [-0.07, 2.93, 8.28], [-2.08, 4.35, 9.6], [-2.05, 1.46, 9.77], [-4.02, 2.79, 11.12], [2.1, 5.54, 11.07], [3.95, 5.61, 11.07], [-2.06, 1.41, 12.5], [-2.06, 4.22, 12.5], [0.01, 5.62, 13.91], [-1.95, 2.81, 13.91], [-0.08, 2.81, 13.91], [-2.06, 4.22, 15.31], [-2.06, 1.41, 15.31], [-4.03, 2.81, 16.72], [2.09, 5.62, 16.72], [3.95, 5.62, 16.72], [-2.06, 1.41, 18.12], [-2.06, 4.22, 18.12], [0.01, 5.62, 19.53], [-1.95, 2.81, 19.53], [-0.08, 2.81, 19.53], [-2.04, 4.24, 21.01], [-2.06, 1.43, 21.0], [-4.01, 2.85, 22.31], [2.06, 5.58, 22.33], [3.93, 5.65, 22.41], [-2.03, 1.47, 23.87], [-2.03, 4.4, 23.89], [-0.0, 5.74, 25.15], [-2.02, 2.83, 25.09], [-0.06, 3.1, 25.34], [-2.17, 2.07, 26.7], [-7.36, 3.73, 37.7], [-5.34, 6.54, 37.21], [-5.85, 8.65, 35.22], [-7.86, 5.83, 34.5], [-5.78, 8.8, 31.82], [-7.82, 6.0, 31.16], [-7.34, 3.98, 29.11], [-5.47, 6.88, 28.6], [-1.3, 0.92, 37.7], [0.72, 3.73, 37.21], [0.21, 5.84, 35.22], [-1.81, 3.02, 34.5], [0.13, 5.72, 31.54], [-1.88, 2.85, 30.84], [2.44, 5.85, 29.0], [-0.01, 2.96, 27.85], [-8.36, 7.94, 37.7], [-10.39, 5.13, 37.21], [-10.89, 7.24, 35.22], [-8.87, 10.05, 34.5], [1.26, 1.83, 31.82], [-8.72, 10.26, 31.39], [-8.44, 8.29, 29.34], [-10.29, 5.54, 28.6], [-2.31, 5.13, 37.7], [-4.33, 2.32, 37.21], [-4.84, 4.43, 35.22], [-2.82, 7.24, 34.5], [-4.82, 4.41, 31.64], [-2.8, 7.3, 30.9], [-2.42, 5.12, 29.02], [-4.28, 2.34, 28.07]], "relaxed_positions_A": [[-6.1, 7.02, 7.1], [-8.08, 5.62, 8.12], [-6.02, 8.22, 8.36], [-4.11, 8.55, 8.28], [-6.12, 9.98, 9.6], [-6.09, 7.08, 9.77], [-8.06, 8.41, 11.12], [-5.97, 5.54, 11.07], [-4.13, 5.61, 11.07], [-6.1, 7.03, 12.5], [-6.1, 9.84, 12.5], [-8.06, 5.62, 13.91], [-5.99, 8.43, 13.91], [-4.12, 8.43, 13.91], [-6.1, 9.84, 15.31], [-6.1, 7.03, 15.31], [-8.06, 8.43, 16.72], [-5.99, 5.62, 16.72], [-4.12, 5.62, 16.72], [-6.1, 7.03, 18.12], [-6.1, 9.84, 18.12], [-8.06, 5.62, 19.53], [-5.99, 8.43, 19.53], [-4.12, 8.43, 19.53], [-6.09, 9.84, 21.01], [-6.09, 7.02, 20.96], [-8.11, 8.46, 22.32], [-6.04, 5.61, 22.32], [-4.06, 5.65, 22.4], [-6.1, 7.15, 23.68], [-6.13, 10.0, 23.95], [-8.08, 5.67, 25.24], [-6.12, 8.32, 25.03], [-4.07, 8.56, 25.08], [-6.02, 7.1, 26.37], [-2.06, 7.02, 7.1], [-4.04, 5.62, 8.12], [-1.98, 8.22, 8.36], [-4.11, 2.93, 8.28], [-6.12, 4.35, 9.6], [-2.05, 7.08, 9.77], [-4.02, 8.41, 11.12], [-1.93, 5.54, 11.07], [-0.09, 5.61, 11.07], [-2.06, 7.03, 12.5], [-6.1, 4.22, 12.5], [-4.03, 5.62, 13.91], [-5.99, 2.81, 13.91], [-4.12, 2.81, 13.91], [-6.1, 4.22, 15.31], [-2.06, 7.03, 15.31], [-4.03, 8.43, 16.72], [-1.95, 5.62, 16.72], [-0.08, 5.62, 16.72], [-2.06, 7.03, 18.12], [-6.1, 4.22, 18.12], [-4.03, 5.62, 19.53], [-5.99, 2.81, 19.53], [-4.12, 2.81, 19.53], [-6.07, 4.21, 21.01], [-2.05, 7.03, 20.96], [-4.06, 8.47, 22.29], [-2.01, 5.65, 22.29], [-0.03, 5.67, 22.4], [-2.03, 7.14, 23.71], [-6.05, 4.42, 23.93], [-4.02, 5.73, 25.22], [-2.16, 8.38, 25.03], [-4.01, 3.03, 25.21], [-1.92, 7.32, 26.44], [-10.14, 7.02, 7.1], [-8.08, 11.24, 8.12], [-10.05, 8.22, 8.36], [-8.15, 8.55, 8.28], [1.96, 4.35, 9.6], [-10.13, 7.08, 9.77], [0.02, 2.79, 11.12], [-10.01, 5.54, 11.07], [-8.17, 5.61, 11.07], [-10.14, 7.03, 12.5], [1.97, 4.22, 12.5], [-12.1, 5.62, 13.91], [-10.03, 8.43, 13.91], [-8.16, 8.43, 13.91], [1.97, 4.22, 15.31], [-10.14, 7.03, 15.31], [0.01, 2.81, 16.72], [-10.03, 5.62, 16.72], [-8.16, 5.62, 16.72], [-10.14, 7.03, 18.12], [1.97, 4.22, 18.12], [-12.1, 5.62, 19.53], [-10.03, 8.43, 19.53], [-8.16, 8.43, 19.53], [1.99, 4.23, 21.0], [-10.13, 7.03, 20.98], [-0.01, 2.85, 22.35], [-10.09, 5.61, 22.32], [-8.14, 5.63, 22.41], [-10.15, 7.1, 23.76], [2.01, 4.33, 23.86], [3.94, 5.66, 25.19], [-10.09, 8.27, 25.11], [-8.12, 8.53, 25.19], [-10.25, 7.02, 26.52], [-2.06, 1.4, 7.1], [-0.0, 5.62, 8.12], [-1.98, 2.59, 8.36], [-0.07, 2.93, 8.28], [-2.08, 4.35, 9.6], [-2.05, 1.46, 9.77], [-4.02, 2.79, 11.12], [2.1, 5.54, 11.07], [3.95, 5.61, 11.07], [-2.06, 1.41, 12.5], [-2.06, 4.22, 12.5], [0.01, 5.62, 13.91], [-1.95, 2.81, 13.91], [-0.08, 2.81, 13.91], [-2.06, 4.22, 15.31], [-2.06, 1.41, 15.31], [-4.03, 2.81, 16.72], [2.09, 5.62, 16.72], [3.95, 5.62, 16.72], [-2.06, 1.41, 18.12], [-2.06, 4.22, 18.12], [0.01, 5.62, 19.53], [-1.95, 2.81, 19.53], [-0.08, 2.81, 19.53], [-2.03, 4.23, 21.0], [-2.05, 1.43, 21.0], [-4.04, 2.85, 22.31], [2.04, 5.59, 22.32], [3.99, 5.66, 22.4], [-2.01, 1.48, 23.89], [-1.98, 4.4, 23.94], [-0.03, 5.73, 25.11], [-2.14, 2.85, 25.09], [0.14, 3.11, 25.35], [-1.98, 2.2, 26.76], [-7.36, 3.75, 37.71], [-5.34, 6.57, 37.22], [-5.85, 8.68, 35.23], [-7.86, 5.86, 34.5], [-5.79, 8.77, 31.79], [-7.8, 5.93, 31.15], [-7.31, 3.92, 29.09], [-5.46, 6.84, 28.59], [-1.3, 0.94, 37.71], [0.72, 3.76, 37.22], [0.21, 5.87, 35.23], [-1.81, 3.05, 34.5], [0.15, 5.76, 31.53], [-1.89, 2.92, 30.88], [2.56, 6.06, 29.13], [0.12, 3.02, 27.85], [-8.36, 7.97, 37.71], [-10.39, 5.16, 37.22], [-10.89, 7.27, 35.23], [-8.87, 10.08, 34.5], [1.22, 1.77, 31.78], [-8.78, 10.19, 31.41], [-8.45, 8.23, 29.39], [-10.26, 5.51, 28.56], [-2.31, 5.16, 37.71], [-4.33, 2.35, 37.22], [-4.84, 4.46, 35.23], [-2.82, 7.27, 34.5], [-4.81, 4.43, 31.63], [-2.8, 7.3, 30.91], [-2.36, 5.15, 29.0], [-4.19, 2.39, 27.97]], "largest_force_eV_per_A": 0.071}, "notes_on_the_results": {"warnings": ["BaTiO₃'s bare levels, and so the dipole, are those of its partly filled plane, and may be far from a real surface's. So may the line-up, where the crystals hardly bond.", "The Fermi level has reached r²SCAN's own conduction band, whose carriers hold it back, so the barriers are less sure. The edges are read just behind the relaxed atoms."]}, "run_times": ["structure search with the learned potential PET-MAD and D3 (172 atoms): 348 s on 16 vCPUs (AMD EPYC).", "r²SCAN+rVV10 potentials and edges of a bulk crystal in our DFT code (5 atoms): 7 s on 16 vCPUs (Intel Xeon).", "HSE06 band edges of a bulk crystal in our DFT code (5 atoms): 14 s on 16 vCPUs (Intel Xeon).", "r²SCAN+rVV10 relaxation of a slab in our DFT code, 3 runs (32 to 172 atoms): 58 to 2,777 s each on 16 vCPUs (Intel Xeon).", "r²SCAN+rVV10 single point of a slab in our DFT code (172 atoms): 415 s on 60 vCPUs (Intel Xeon).", "r²SCAN+rVV10 single point of a slab in our DFT code, 2 runs (32 to 140 atoms): 86 to 297 s each on 16 vCPUs (Intel Xeon)."]}